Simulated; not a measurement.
{"series": "Adsorption of EtSH on amorphous Al₂O₃", "what_changes": "how the surface is ended", "about": "These values are gathered from the members' own records, and the series may have further members that aren't given here. A pair of members is compared in the methods that have both. The methods disagree on it if two put it in opposite orders, each by more than any stated margin, and it's otherwise too close to tell if one is within that margin. Signs are counted likewise. A percentage is null where the mean size is within the margin. Agreement between methods doesn't show that they're right.", "quantities": [{"quantity": "adsorption energy, in eV", "methods_and_checks": ["Plane-wave PAW DFT, with one adsorbate in a periodic slab's cell. A learned potential proposed the poses, r²SCAN+rVV10 relaxed the best, and the other functionals took its lowest structure, which they relaxed again on metals and left as it was elsewhere, so another form may be lower in them. Each value is for the lowest structure found in which the adsorbate stays whole, counted from the clean slab and the free adsorbate, and is negative for binding. A member that reacted in every start, or in effect in its lowest structure, is missing. Reactions weren't searched for and no barrier was calculated, so a member with no remark on a lower product may be only metastable too. Members can also differ in their cell, as each one's coverage shows, and unlike surfaces in their slab's thickness and in how fully they're ended."], "members": [{"member": "bare amorphous Al₂O₃", "note": "0.9 per nm²; S bonded to the surface's Al at 2.42 Å; the search also met a lower product of a reaction, at -1.80 eV in r²SCAN+rVV10; its class is unchecked against measurements. ", "rev-vdW-DF2": -1.11, "RPBE-D3": -1.14, "HSE06-D3": -1.27, "ωB97M-V": -1.17}, {"member": "amorphous Al₂O₃ with 7.2 F per nm²", "note": "0.9 per nm²; S bonded to the surface's Al at 2.44 Å, with 1 Al–F bond of the slab opened; counted from a metastable form of the clean slab; its class is unchecked against measurements", "r²SCAN+rVV10": -1.28, "rev-vdW-DF2": -1.19, "RPBE-D3": -1.25, "HSE06-D3": -1.32, "ωB97M-V": -1.25}, {"member": "amorphous Al₂O₃ with 7.2 OH per nm²", "note": "0.9 per nm²; S bonded to the surface's Al at 2.56 Å; counted from a metastable form of the clean slab; its class is unchecked against measurements", "r²SCAN+rVV10": -0.85, "rev-vdW-DF2": -0.77, "RPBE-D3": -0.8, "HSE06-D3": -0.89, "ωB97M-V": -0.86}]}]}